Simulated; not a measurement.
{"series": "Adsorption of HF on monoclinic ZrO₂(-111), beyond DFT", "what_changes": "how the surface is ended", "about": "These values are gathered from the members' own records, and the series may have further members that aren't given here. A pair of members is compared in the methods that have both. The methods disagree on it if two put it in opposite orders, each by more than any stated margin, and it's otherwise too close to tell if one is within that margin. Signs are counted likewise. A percentage is null where the mean size is within the margin. Agreement between methods doesn't show that they're right.", "quantities": [{"quantity": "adsorption energy, in eV", "methods_and_checks": ["Plane-wave PAW DFT, with one adsorbate in a periodic slab's cell. A learned potential proposed the poses, r²SCAN+rVV10 relaxed the best, and the other functionals took its lowest structure, which they relaxed again on metals and left as it was elsewhere, so another form may be lower in them. Each value is for the lowest structure found in which the adsorbate stays whole, counted from the clean slab and the free adsorbate, and is negative for binding. A member that reacted in every start, or in effect in its lowest structure, is missing. Reactions weren't searched for and no barrier was calculated, so a member with no remark on a lower product may be only metastable too. Members can also differ in their cell, as each one's coverage shows, and unlike surfaces in their slab's thickness and in how fully they're ended. The methods beyond DFT are single points on r²SCAN+rVV10's structures. The RPA takes the whole slab and PBEsol's orbitals, and rSE adds renormalised single excitations. A CCSD(T)-corrected value is RPA+rSE's on the slab, or failing that r²SCAN+rVV10's, plus CCSD(T)'s difference from it on a capped cluster."], "members": [{"member": "bare monoclinic ZrO₂(-111)", "note": "0.8 per nm²; F bonded to the surface's Zr at 2.45 Å, hydrogen-bonded; the search also met a lower product of a reaction, at -2.10 eV in r²SCAN+rVV10; in r²SCAN+rVV10 its class is unchecked against measurements; in RPA+rSE its class is unchecked against measurements; a value beyond DFT has a doubt", "RPA+rSE": -0.36, "RPA": -0.2, "r²SCAN+rVV10": -0.43, "rev-vdW-DF2": -0.31, "RPBE-D3": -0.19, "HSE06-D3": -0.33, "ωB97M-V": -0.33}, {"member": "fluorinated monoclinic ZrO₂(-111), with 18.0 F per nm²", "note": "0.8 per nm²; F bonded to the surface's Zr at 2.28 Å, hydrogen-bonded; counted from a metastable form of the clean slab; in r²SCAN+rVV10 its class is unchecked against measurements; in RPA+rSE its class is unchecked against measurements", "RPA+rSE": -0.72, "RPA": -0.57, "r²SCAN+rVV10": -0.78, "rev-vdW-DF2": -0.6, "RPBE-D3": -0.3, "HSE06-D3": -0.65, "ωB97M-V": -0.72}, {"member": "hydroxylated monoclinic ZrO₂(-111), with 4.5 bridging OH per nm²", "note": "0.8 per nm²; F bonded to the surface's Zr at 2.26 Å, hydrogen-bonded; the search also met a lower product of a reaction, at -1.77 eV in r²SCAN+rVV10; in r²SCAN+rVV10 its class is unchecked against measurements; in RPA+rSE its class is unchecked against measurements", "RPA+rSE": -0.88, "RPA": -0.71, "r²SCAN+rVV10": -0.99, "rev-vdW-DF2": -0.84, "RPBE-D3": -0.69, "HSE06-D3": -0.84, "ωB97M-V": -0.85}], "agreement": {"margin": 0.05, "all methods": {"on_each_member's_sign": {"agree": 3, "disagree": 0}, "on_each_pair's_order": {"agree": 3, "disagree": 0}}, "RPA against RPA+rSE": {"on_each_member's_sign": {"agree": 3, "disagree": 0}, "on_each_pair's_order": {"agree": 3, "disagree": 0}, "mean_difference": 0.16, "mean_absolute_difference_as_percent_of_the_mean_size": 24.5, "mean_absolute_difference_in_changes_between_members_as_percent_of_their_mean_size": 3.8}, "r²SCAN+rVV10 against RPA+rSE": {"on_each_member's_sign": {"agree": 3, "disagree": 0}, "on_each_pair's_order": {"agree": 3, "disagree": 0}, "mean_difference": -0.08, "mean_absolute_difference_as_percent_of_the_mean_size": 12.2, "mean_absolute_difference_in_changes_between_members_as_percent_of_their_mean_size": 9.6}, "rev-vdW-DF2 against RPA+rSE": {"on_each_member's_sign": {"agree": 3, "disagree": 0}, "on_each_pair's_order": {"agree": 3, "disagree": 0}, "mean_difference": 0.07, "mean_absolute_difference_as_percent_of_the_mean_size": 10.7, "mean_absolute_difference_in_changes_between_members_as_percent_of_their_mean_size": 15.4}, "RPBE-D3 against RPA+rSE": {"on_each_member's_sign": {"agree": 3, "disagree": 0}, "on_each_pair's_order": {"agree": 3, "disagree": 0}, "mean_difference": 0.26, "mean_absolute_difference_as_percent_of_the_mean_size": 39.8, "mean_absolute_difference_in_changes_between_members_as_percent_of_their_mean_size": 48.1}, "HSE06-D3 against RPA+rSE": {"on_each_member's_sign": {"agree": 3, "disagree": 0}, "on_each_pair's_order": {"agree": 3, "disagree": 0}, "mean_difference": 0.0467, "mean_absolute_difference_as_percent_of_the_mean_size": 7.1, "mean_absolute_difference_in_changes_between_members_as_percent_of_their_mean_size": 7.7}, "ωB97M-V against RPA+rSE": {"on_each_member's_sign": {"agree": 3, "disagree": 0}, "on_each_pair's_order": {"agree": 3, "disagree": 0}, "mean_difference": 0.02, "mean_absolute_difference_as_percent_of_the_mean_size": 3.1, "mean_absolute_difference_in_changes_between_members_as_percent_of_their_mean_size": 5.8}}}]}